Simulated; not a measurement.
{"material": "P6₃/mmc Zr(0001) on Fm-3m PbS(111)", "family": "metals on semiconductors and insulators", "design": {"substrate": "PbS", "film": "Zr", "fit": 1}, "method": "One abrupt interface between two stoichiometric slabs in vacuum, at 0 K, with the film strained to the substrate. Indices are on the axes of each space group's standard setting. Each crystal was relaxed beforehand in r²SCAN+rVV10 in VASP. The learned potential PET-MAD ranked its faces and endings, and with D3 chose the arrangement, and but for magnetic metals and some other magnets set the film's thinning and inner displacements and each slab's far face, which DFT holds as they are. r²SCAN+rVV10 in our DFT code (PAW, 480 eV, dipole correction) relaxed up to 6 Å on each side of the interface, and the same atoms of each slab alone, for up to three pairs of endings. The values are those of the pair with the highest work of separation less the cost of its two cuts, which is the potential's. Band edges are those of the unstrained bulk crystals in HSE06, plus any spin–orbit shift, lined up by the atoms' potentials in each slab's middle, and followed to the interface along any field there. The spin–orbit shifts of PbS are HSE06's own, on that build. They're how far the whole zone's edges move, against the mean potential, when the coupling is turned on.", "check_against_measurements": {"summary": "The barriers were compared with published measurements on 249 pairs, whatever face was measured and with a pair's two barriers related by its measured gap, and were 0.45 eV off for electrons and 0.53 for holes (root mean square), with the largest misses on wide gaps. Their differences between two substrates under one metal beat predicting none, though for electrons only narrowly without the gaps of over 5 eV, but those between two metals on one substrate didn't: they were 0.44 eV off against 0.38, though 70% of those measured at 0.2 eV or more had the right sign. The works were compared with those of 62 pairs, mostly from liquid drops on ceramics or glass and then raised by 28% (the median by which the solid metals' calculated surface energies exceed their liquids' measured surface tensions), and were 0.76 J/m² too high on average, most of all on nitrides, SiC and diamond, and their differences were worse than predicting none (1.04 against 0.54 J/m²). The dipole is unchecked. Where two metals' barriers were calculated to differ by 0.65 eV or more, the measured difference was typically a third of that, so a ranking of metals is the calculation's, and may not hold in real contacts. The 25 electron barriers that were calculated at 0.6 eV or less, with 1.5 eV or more for holes, were 0.5 eV too low on average. About a fifth of the library was added after this comparison: most of its magnets, ordered alloys and semimetals, every crystal of over 24 atoms, and those with Pr, Nd or a noble gas. Eleven electron barriers with those metals, seven of them Cr's, were then 0.77 eV off, or 0.43 without Cr on BN, which was 2.2 eV too low. Three more were stopped unfinished.", "properties": {"electron barrier": {"bar": "missed, with an error in a change of substrate of 0.63 eV, against a bar of 0.40 and 1.31 for predicting no change", "least_change_taken_as_resolved": "0.65 eV"}, "hole barrier": {"bar": "missed, with an error in a change of substrate of 0.80 eV, against a bar of 0.40 and 1.71 for predicting no change", "least_change_taken_as_resolved": "0.8 eV"}}, "failed": {"a barrier's change between two metals on one substrate": "an error of 0.44 eV, against a bar of 0.40 and 0.38 for predicting no change", "work of separation": "an error in a change of 1.04 J/m², against a bar of 0.45 and 0.54 for predicting no change"}}, "known_limit": "Against measurements of liquid metals on crystals with a gap, this method's works of separation did worse than predicting no change. They are those of ideal, clean faces, and can be many times the measured ones, above all on diamond, SiC and nitrides. Our DFT code often warns that a k-mesh, which is shifted off Γ, lacks the crystal's symmetry. For 107 bulk crystals with that warning, the HSE06 gaps were within 0.1 eV of VASP's. Its effect on the slabs is untested.", "warnings": ["Nothing tests how far the two crystals would react in time, or whether this interface could be grown. Other faces, endings or oxygen contents can give very different values."], "caution": "Some of these results are doubtful; see the notes after them.", "substrate": {"formula": "PbS", "space_group": "Fm-3m", "lattice_lengths_A": [5.944, 5.944, 5.944], "face": "(111)", "cells_in_the_ending": 2, "outer_planes_before_relaxing": "Pb, S₂ at 1.7 Å", "on_the_relaxed_bare_face": "each element's outermost atom lies at a depth of 0.0 Å for Pb and 1.3 Å for S", "hse06_gap_eV": 0.3, "r2scan_rvv10_gap_without_spin_orbit_coupling_eV": 0.59, "spin_orbit_coupling_included": true, "bare_ionisation_energy_eV": 4.02, "bare_electron_affinity_eV": 3.72}, "film": {"formula": "Zr", "space_group": "P6_3/mmc", "lattice_lengths_A": [3.236, 3.236, 5.14], "face": "(0001)", "cells_in_the_ending": 1, "outer_planes_before_relaxing": "Zr, Zr at 2.6 Å", "note": "The lattice lengths are the unstrained crystal's, and the bare levels the strained film's.", "bare_work_function_eV": 4.41}, "fit": "7 cells of Zr(0001) on 4 of PbS(111), with [41-50] along [01-1], in 61.2 Å² and 91 atoms; the film is strained by −1.8% and −1.8% in the plane and +1.2% along its normal", "values": {"electron_barrier_eV": null, "hole_barrier_eV": null, "work_of_separation_J_per_m2": 2.88, "shortest_distance_across_A": 2.51, "interface_dipole_eV": null}, "standard_errors": {"electron_barrier_eV": null, "hole_barrier_eV": null, "interface_dipole_eV": null}, "definitions": {"electron_barrier_eV": "The substrate's conduction edge less the Fermi level.", "hole_barrier_eV": "The Fermi level less the substrate's valence edge.", "work_of_separation_J_per_m2": "The energy to part the interface into two relaxed slabs, with the film still strained.", "shortest_distance_across_A": "The shortest distance between an atom of the substrate and one of the film.", "interface_dipole_eV": "How far joining raises the film's levels against the substrate's, from where a common vacuum level puts them.", "standard_errors": "Rough allowances for tied endings, a field in a slab, charge in r²SCAN's bands or a semimetal's gap on the k-mesh. They aren't statistical, and leave out the method's own error."}, "search": ["the learned potential PET-MAD, with D3's dispersion, relaxed 32 placings, and has a work of separation of 2.87 J/m² for this one", "PbS(111) is made neutral by a partly filled outer plane, and ends, before relaxing and in 2 cells of its face, in Pb, S₂ at 1.7 Å", "Zr ends, before relaxing and in one cell of its face, in Zr, Zr at 2.6 Å"], "other_endings": [], "bonding": "shortest distance across 2.51 Å (Zr–S, the film's atom first); contacts within 1.17 times their covalent radii and 0.7 Å of both atoms' shortest: Zr–S 19.6 per nm² at 2.51–2.69 Å, Zr–Pb 6.5 per nm² at 2.97–3.16 Å", "structure": {"cell_A": [[4.203, 7.28, 0.0], [-8.407, 0.0, 0.0], [0.0, 0.0, 50.4]], "symbols": "Pb S S Pb Pb S S Pb Pb S S Pb Pb S S Pb Pb S S Pb Pb S S Pb Pb S S Pb Pb S S Pb Pb S S Pb Pb S S Pb Pb S S Pb Pb S S Pb Pb S S Pb Pb S S Pb Zr Zr Zr Zr Zr Zr Zr Zr Zr Zr Zr Zr Zr Zr Zr Zr Zr Zr Zr Zr Zr Zr Zr Zr Zr Zr Zr Zr Zr Zr Zr Zr Zr Zr Zr", "substrate_atoms": 56, "positions_from_the_learned_potential_A": [[-2.1, 6.24, 7.53], [-4.2, 5.03, 8.84], [-2.11, 1.09, 9.05], [-4.21, 0.05, 10.68], [-2.1, 3.64, 10.68], [-2.1, 5.99, 12.45], [-4.2, 2.51, 12.35], [-2.1, 1.21, 14.13], [-4.2, 4.85, 14.13], [-4.2, 0.0, 15.85], [-2.1, 3.64, 15.85], [-4.2, 2.43, 17.56], [-2.1, 6.07, 17.56], [-2.1, 1.21, 19.28], [-4.2, 4.85, 19.28], [-2.1, 3.64, 20.99], [0.0, 0.0, 20.99], [-4.2, 2.43, 22.71], [-2.1, 6.07, 22.71], [-4.2, 4.85, 24.43], [-2.1, 1.21, 24.43], [-2.21, 3.66, 26.22], [4.13, 7.25, 26.1], [-1.55, 5.62, 28.31], [-4.16, 2.35, 27.64], [-2.43, 4.45, 30.88], [3.68, 6.65, 30.66], [-2.05, 1.62, 30.11], [2.11, 6.24, 7.53], [0.0, 5.03, 8.84], [-6.31, 1.09, 9.05], [-0.0, 0.05, 10.68], [-6.3, 3.64, 10.68], [2.1, 5.99, 12.45], [0.0, 2.51, 12.35], [-6.3, 1.21, 14.13], [0.0, 4.85, 14.13], [0.0, 0.0, 15.85], [2.1, 3.64, 15.85], [-0.0, 2.43, 17.56], [2.1, 6.07, 17.56], [-6.3, 1.21, 19.28], [0.0, 4.85, 19.28], [2.1, 3.64, 20.99], [-4.2, 0.0, 20.99], [-0.0, 2.43, 22.71], [2.1, 6.07, 22.71], [-0.0, 4.85, 24.43], [-6.3, 1.21, 24.43], [-6.25, 3.68, 26.1], [0.06, 7.21, 26.25], [2.28, 6.15, 27.78], [0.16, 2.88, 28.2], [0.69, 5.6, 30.95], [-5.77, 0.61, 30.66], [-5.97, 3.39, 30.21], [-1.15, 6.08, 42.87], [-4.15, 0.2, 40.42], [-1.15, 6.1, 37.8], [-4.13, 0.2, 35.15], [-1.19, 6.11, 32.5], [-1.75, 2.96, 42.87], [-0.54, 4.36, 40.42], [-1.75, 2.98, 37.8], [-0.59, 4.43, 35.27], [-1.7, 2.97, 32.78], [1.25, 4.0, 42.87], [2.46, 5.4, 40.42], [1.25, 4.02, 37.8], [2.47, 5.41, 35.26], [1.21, 4.01, 32.85], [1.85, 7.12, 42.87], [-1.14, 1.24, 40.42], [1.85, 7.14, 37.8], [-1.11, 1.24, 35.17], [1.89, 7.11, 32.6], [-7.76, 0.88, 42.87], [-6.55, 2.28, 40.42], [-7.75, 0.9, 37.8], [-6.56, 2.22, 35.14], [-7.75, 0.99, 32.2], [-4.76, 1.92, 42.87], [-3.55, 3.32, 40.42], [-4.75, 1.94, 37.8], [-3.59, 3.34, 35.19], [-4.66, 1.9, 32.6], [-4.16, 5.04, 42.87], [-2.94, 6.44, 40.42], [-4.15, 5.06, 37.8], [-2.99, 6.49, 35.05], [-4.23, 5.03, 32.56]], "relaxed_positions_A": [[-2.1, 6.24, 7.53], [-4.2, 5.03, 8.84], [-2.11, 1.09, 9.05], [-4.21, 0.05, 10.68], [-2.1, 3.64, 10.68], [-2.1, 5.99, 12.45], [-4.2, 2.51, 12.35], [-2.1, 1.21, 14.13], [-4.2, 4.85, 14.13], [-4.2, 0.0, 15.85], [-2.1, 3.64, 15.85], [-4.2, 2.43, 17.56], [-2.1, 6.07, 17.56], [-2.1, 1.21, 19.28], [-4.2, 4.85, 19.28], [-2.1, 3.64, 20.99], [0.0, 0.0, 20.99], [-4.2, 2.43, 22.71], [-2.1, 6.07, 22.71], [-4.2, 4.85, 24.43], [-2.1, 1.21, 24.43], [-2.21, 3.65, 26.2], [4.15, 7.26, 26.03], [-1.55, 5.58, 28.28], [-4.19, 2.36, 27.63], [-2.43, 4.48, 30.88], [3.66, 6.69, 30.7], [-2.04, 1.66, 30.12], [2.11, 6.24, 7.53], [0.0, 5.03, 8.84], [-6.31, 1.09, 9.05], [-0.0, 0.05, 10.68], [-6.3, 3.64, 10.68], [2.1, 5.99, 12.45], [0.0, 2.51, 12.35], [-6.3, 1.21, 14.13], [0.0, 4.85, 14.13], [0.0, 0.0, 15.85], [2.1, 3.64, 15.85], [0.0, 2.43, 17.56], [2.1, 6.07, 17.56], [-6.3, 1.21, 19.28], [0.0, 4.85, 19.28], [2.1, 3.64, 20.99], [-4.2, 0.0, 20.99], [0.0, 2.43, 22.71], [2.1, 6.07, 22.71], [0.0, 4.85, 24.43], [-6.3, 1.21, 24.43], [-6.27, 3.72, 26.09], [0.06, 7.19, 26.28], [2.27, 6.12, 27.72], [0.12, 2.78, 28.02], [0.73, 5.6, 30.97], [-5.74, 0.61, 30.7], [-6.08, 3.34, 30.18], [-1.13, 6.09, 42.92], [-4.13, 0.21, 40.47], [-1.13, 6.11, 37.85], [-4.13, 0.21, 35.16], [-1.17, 6.1, 32.53], [-1.73, 2.97, 42.92], [-0.52, 4.37, 40.47], [-1.73, 2.99, 37.85], [-0.59, 4.45, 35.26], [-1.71, 2.97, 32.8], [1.27, 4.01, 42.92], [2.48, 5.41, 40.47], [1.27, 4.03, 37.85], [2.5, 5.42, 35.26], [1.24, 4.0, 32.86], [1.87, 7.13, 42.92], [-1.12, 1.25, 40.47], [1.87, 7.15, 37.85], [-1.08, 1.24, 35.17], [1.89, 7.14, 32.67], [-7.74, 0.89, 42.92], [-6.53, 2.29, 40.47], [-7.73, 0.91, 37.85], [-6.56, 2.18, 35.16], [-7.74, 0.99, 32.29], [-4.74, 1.93, 42.92], [-3.52, 3.33, 40.47], [-4.73, 1.95, 37.85], [-3.61, 3.34, 35.22], [-4.69, 1.95, 32.64], [-4.14, 5.05, 42.92], [-2.92, 6.45, 40.47], [-4.13, 5.07, 37.85], [-2.99, 6.48, 35.05], [-4.21, 5.04, 32.59]], "largest_force_eV_per_A": 0.033}, "notes_on_the_results": {"warnings": ["PbS's bare levels, and so the dipole, are those of its partly filled plane, and may be far from a real surface's. So may the line-up, where the crystals hardly bond.", "Spin–orbit coupling may close or invert PbS's gap, so its edges may be out by a few tenths of an eV.", "The Fermi level has reached r²SCAN's own conduction band, whose carriers hold it back, so the barriers are less sure. The edges are read just behind the relaxed atoms.", "The joined cell has rearranged, moving an atom of S in PbS by 2.6 Å, and another search could end elsewhere.", "The crystals have begun to react or mix, and the values include that. These atoms have lost at least half of their shortest bonds to their own crystal, and are bonded to the other: 1 S of PbS (from Pb to Zr).", "Alone, the slab of PbS has rearranged, moving an atom of Pb by 4.1 Å. Its bare levels are that slab's, and the work is measured against it.", "The comparison with measurements had no search of the whole zone, and took every spin–orbit shift from r²SCAN, so it doesn't test how the edges of PbS are found here."], "why_null": "Values of electron_barrier_eV, hole_barrier_eV and interface_dipole_eV that aren't known to be sound are left out."}, "run_times": ["structure search with the learned potential PET-MAD and D3 (91 atoms): 153 s on 16 vCPUs (Intel Xeon).", "r²SCAN+rVV10 potentials and edges of a bulk crystal in our DFT code (2 atoms): 5 s on 16 vCPUs (AMD EPYC).", "HSE06 band edges of a bulk crystal in our DFT code (2 atoms): 8 s on 16 vCPUs (AMD EPYC).", "r²SCAN+rVV10 relaxation of a slab in our DFT code, 3 runs (35 to 91 atoms): 44 to 107 s each on 16 vCPUs (AMD EPYC).", "r²SCAN+rVV10 single point of a slab in our DFT code (91 atoms): 174 s on 60 vCPUs (AMD EPYC).", "r²SCAN+rVV10 single point of a slab in our DFT code, 2 runs (35 to 56 atoms): 43 to 166 s each on 16 vCPUs (AMD EPYC, Intel Xeon).", "HSE06 band edges of PbS, at listed points and over the zone, in our DFT code (2 atoms): 9 s on 16 vCPUs (AMD EPYC).", "HSE06 band edges of PbS over the zone, without and with spin–orbit coupling, each started from r²SCAN, in our DFT code (2 atoms): 54 s on 16 vCPUs (Intel Xeon)."]}